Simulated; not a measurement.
{"film": "amorphous In–Ga–Zn oxide (In:Ga:Zn = 1:1:2)", "defect": "one F in place of an O", "series": "F atoms in place of O in amorphous In–Ga–Zn oxide (In:Ga:Zn = 1:1:2), from site to site", "method": "Plane-wave PAW DFT in our DFT code, at the one k-point (¼, ¼, ¼) and at the film's own fixed lattice. r²SCAN found the structures, with the middle of a smooth cutoff at 330 eV in the searches and then at 540 eV. HSE06, DD-PBE0 and HISS are single points at those structures, at 510 eV. DD-PBE0 has 1/ε∞ = 0.28 of exact exchange, by the film's calculated ε∞, and HISS is a double range-separated hybrid. An even number of electrons was relaxed without spin, and then tested for a lower magnetic state in r²SCAN, but not in the hybrids. \"HSE06, relaxed\" is no single point, but has each structure converged again in HSE06. At each charge DFT relaxed starting structures about the site. Where a first round of those gave a form of the wanted sort, with an even number of electrons, a learned potential proposed more. The lowest form of that sort was taken, which needn't be the lowest in the cell. Where hops were searched, it then settled, step by step, into any lower minimum that it reaches with its charge kept, either over less than 0.2 eV or, if that minimum is no hop away, by a way no higher than its lowest hop. The film wasn't annealed about it. At +1 it's the ion F⁻ at the chosen O's site, or within 2.5 Å of it. At −1, r²SCAN searched for a form that traps two further electrons on metals, of which one lies within 4.2 Å of that site or of the ion. Where there is none, or the level (+1/−1) lies over the conduction edge, it's a shallow donor as far as this search shows, and any such trap is at most metastable. Its starts had the ion at or beside its site, so that form and level are for an ion that has had no time to diffuse away. Parting into a neutral vacancy and a distant ion is often lower, and is estimated apart, where both were calculated. That adds the vacancy's formation energy to that of the added ion that is its cell's lowest in r²SCAN, with no interaction or barrier. Charge 0 wasn't searched, since all three traps of one electron that we tested gave it to the band in a larger cell. A hop moves the defect by over 1.5 Å, or changes which anions are bonded to each other. It keeps its charge all the way, and in r²SCAN has a barrier back of at least 0.15 eV. Ways on which the charge leaves for a band weren't aimed at, and don't count. A move of under 2.5 Å counts only if the ion both loses a metal and gains one. Changing places with an O was hardly searched. A hop may only cross the void that it's in, and leaving that can take several times as much, so the lowest doesn't show how mobile it is. Its hops were aimed at places between the film's atoms. Most leave its own site vacant, though an O may move in. Those by way of a second vacancy, which may be far lower, weren't searched. A hop's barrier is r²SCAN's highest saddle over the start, with no zero-point energy or correction for images. Where it has several, those within 0.1 eV of that one were tested too, and some lower ones, as where its prefactor is large. Its rate adds the waiting time over any of them that lengthens the wait by a quarter or more in some method. An untested one may still be the slowest. A rate is along that one way, and counts no time in any minimum but the start. A hop's end may fall further. A single hop may be undone, so these aren't the activation energies of diffusion. Climbing-image nudged elastic bands (NEBs) ran towards the likeliest neighbouring minima. A saddle was sought at each hump, and any that converged was relaxed down both sides, until saddles, or NEBs with no hump, joined the two ends, or a few rounds had run. The lowest hops found are given, with each sort of end in turn. Rates are from harmonic transition-state theory with quantum modes and no thermal expansion, times Skodje and Truhlar's tunnelling factor for a parabolic barrier. A prefactor is one saddle's rate divided by exp(−barrier/kT), so it includes the zero-point energy, which the barrier leaves out. Every method's rate has r²SCAN's prefactor, in which any other mode within 15 cm⁻¹ of zero counts as 15. The modes are the whole cell's, at the lower cutoff. Structures and charges are r²SCAN's. A way that was still unjoined after a few rounds of NEBs was dropped, unless those put it under every joined hop, in which case more were run. In, Ga and Zn count as bonded to O, F or N within 2.65, 2.35 and 2.5 Å, and to Cl within 0.35 more. Two anions are bonded within 2.1 Å, or 2.3 with Cl. A metal's count of O leaves out an added O₂. Its bond to O is broken or made if it passes that length by 0.15 Å on both sides.", "film's_making": "The film is modelled by 8 cubic, periodic and stoichiometric cells of 162 atoms, with no surface and no hydrogen of their own. A learned potential cooled each from a melt, at 30 K/ps from 1,900 to 700 K, at no pressure. Most compositions were cooled more slowly, but those like this one then tend to crystallise. r²SCAN relaxed the cells to zero pressure, though a cube keeps a shear stress of about 1 GPa, and aged them: it put a vacancy (neutral, and +2) or a proton at each O, or a hydride beside each metal atom, relaxed, undid that and relaxed again, and kept any form that was over 0.04 eV lower with no O–O or metal–metal bond. A wider search can still find lower ones. A sputtered or ALD film isn't made so, and its structure may differ.", "known_errors": "At 14 sites of seven such defects in two compositions, r²SCAN's search was repeated with about twice the starts and paths. Two, of F and Cl in an O's place, found lower starts and hadn't ended. Of the others' 14 lowest barriers, eight stayed within 0.05 eV, and six fell, by 3 to 23%, so a lower hop is often missed. Converged again in cells four times as large, in r²SCAN at the lower cutoff, 13 barriers moved by 0.06 eV (root mean square; 4% of their mean), and one of them by about 20%. Another, which moves 26 atoms, didn't converge there. At the same structures, 94 r²SCAN barriers, none of them O₂'s, differed in VASP by 0.05 eV (root mean square; 4% of their mean), and the oxide ion's by 9%. Against the RPA at the same structures, 131 barriers of F, Cl, N₂ and the oxide ion differed by 8% in r²SCAN, 4% in HSE06, 5% in DD-PBE0 and 14% in HISS (root mean squares, over their mean of 1.3 eV). These defects' prefactors weren't tested, and nor was the harmonic approximation.", "lab_check": "We know of no measured barrier or rate that is surely this defect's, so these values are unchecked.", "cell": {"atoms": "In18 Ga18 Zn36 O90", "side_Å": 12.83, "film's_density_g/cm³": 5.67}, "site": "cell 5, site 159 (Ga2Zn), an O that was chosen at random, apart from its cell's others", "charges": [{"charge": "+1", "start": {"it_is": "a fluoride ion", "its_anions": [{"atom": "F", "its_metals_(and_how_many_O_each_has)": "Ga at 1.88 Å (3 O), Ga at 2.12 Å (3 O), Zn at 2.27 Å (3 O)", "Bader_charge_e": -0.78}]}, "search": "18 relaxations at neighbouring places, 14 NEBs and 16 saddles, some of which may be the same", "hops": [{"hop": "F moves to another place", "its_move_Å": 1.87, "its_metals": {"kept": "GaZn", "lost": "Ga", "gained": "Zn2"}, "from_its_site_at_the_start_and_the_end_Å": [0.1, 1.8], "an_O_ends_within_1_Å_of_where_it_was": true, "saddles_on_the_way": 4, "film's_change": {"furthest_move": "O by 2.26 Å", "move_over_0.5_Å": "3 O, 1 F, 2 Ga and 1 Zn", "bonds_broken": "1 Ga–O and 3 Zn–O", "bonds_made": "3 Ga–O and 5 Zn–O"}, "saddle": {"its_unstable_mode_moves_most": "F", "its_anions": [{"atom": "F", "its_metals_(and_how_many_O_each_has)": "Zn at 1.96 Å (3 O), Zn at 2.29 Å (4 O), Ga at 2.30 Å (4 O)", "Bader_charge_e": -0.8}], "atoms_within_3.5_Å_of_the_moving_F_xyz": "F 0.00 0.00 0.00; Zn -0.16 -1.91 -0.41; Zn 0.64 1.82 -1.23; Ga -1.07 1.13 1.70; O -0.80 -0.63 2.27; O -0.07 2.45 0.62; Ga 1.11 -0.53 2.31; O 2.32 0.78 -1.14; Zn -1.89 0.02 -2.06; O -1.88 -1.73 -1.29; O 1.30 -1.96 -1.74; O -0.52 1.16 -2.69; O 2.40 0.85 1.97; O -2.64 1.66 0.90; O 2.13 -1.96 1.73; Ga 2.40 -0.59 -2.35"}, "end": {"it_is": "a fluoride ion", "its_anions": [{"atom": "F", "its_metals_(and_how_many_O_each_has)": "Zn at 2.01 Å (3 O), Zn at 2.09 Å (4 O), Zn at 2.15 Å (4 O), Ga at 2.25 Å (4 O)", "Bader_charge_e": -0.8}]}, "end_over_the_start_eV": {"r²SCAN": 0.41, "HSE06": 0.46, "DD-PBE0": 0.42, "HISS": 0.4, "HSE06, relaxed": 0.46}, "barrier_eV": {"r²SCAN": 1.21, "HSE06": 1.37, "DD-PBE0": 1.38, "HISS": 1.47, "HSE06, relaxed": 1.36}, "barrier's_range_across_methods": {"eV": 0.26, "percent_of_their_mean": 19}, "notes": ["It has no rates, as the start or the saddle has another imaginary mode, or the saddle none."]}], "barriers_of_the_other_hops_that_were_found,_in_r²SCAN_at_the_lower_cutoff_eV": [2.74, 3.19, 3.29, 3.32], "notes": ["r²SCAN's search also met a minimum 0.95 eV under the start, with the defect 2.9 Å away and 5 of the atoms moved by over 0.5 Å."]}], "note_on_the_runs": "A run of rough relaxations has up to four, with the time of all and the steps of the longest.", "run_times": ["rough r²SCAN relaxations of a search, in our DFT code, 5 runs (162 atoms): 441 to 1,004 s each on 4 vCPUs (AMD EPYC).", "rough r²SCAN bands, with their saddles and descents, in our DFT code, 14 runs (162 atoms): 693 to 2,913 s each on 4 vCPUs (AMD EPYC, Intel Xeon).", "r²SCAN saddle search and single point, in our DFT code (162 atoms): 632 s on 8 vCPUs (Intel Xeon).", "single points in HSE06, DD-PBE0, HISS, with the search for lower states, in our DFT code (162 atoms): 41 s on one H100.", "HSE06 saddle search and single point, in our DFT code (162 atoms): 34 s on one H100.", "r²SCAN relaxation and single point, in our DFT code (162 atoms): 302 s on 8 vCPUs (Intel Xeon).", "single points in HSE06, DD-PBE0, HISS, with the search for lower states, in our DFT code (162 atoms): 738 s on 16 vCPUs (AMD EPYC).", "HSE06 relaxation and single point, in our DFT code (162 atoms): 320 s on 16 vCPUs (AMD EPYC).", "the whole cell's rough r²SCAN force constants, by finite differences, in our DFT code (162 atoms): 28,342 s on 4 vCPUs (Intel Xeon).", "the whole cell's rough r²SCAN force constants, by finite differences, in our DFT code (162 atoms): 195 s on one H100."]}